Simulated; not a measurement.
{"formula": "CsNaPH", "space_group": "P3m1", "property": "phonon spectrum", "method": {"name": "harmonic phonons by finite displacements in r²SCAN+rVV10", "program": "The DFT code for the forces and phonopy 4.13 for the interpolation, with our own scripts for the force constants and sums", "known_error": "In our tests of r²SCAN on insulators without moments, the highest optical frequency at Γ, without any longitudinal shift, was typically 1.3% from the measured one (91 crystals) and the entropy at 298 K 1.2% (62), with nine in ten within about 6 and 4%, but one soft polar mode was 30% too low."}, "notes": ["The force constants are from frozen waves at 16 distinct wavevectors, on a superlattice that is at least 17 Å across.", "The LO–TO splitting is from Born charges and ε∞ found by perturbation theory with r²SCAN.", "The optical frequencies at Γ are without the shift of the longitudinal modes.", "The sums over the modes are given whether or not the crystal survives to each temperature, and leave out anharmonicity and thermal expansion.", "An instability between the calculated wavevectors could be missed, as could a weak one to a uniform strain.", "The Debye temperature is that of a Debye spectrum with the same mean frequency, and can lie far from the usual one, which rests on the sound waves.", "The dispersion's lines are in the reciprocal axes of the conventional cell, and run from Γ up to the wave that doubles the primitive cell. A point with * is interpolated, which is least sure for the lowest branches, and can make a real mode imaginary. At ζ = 0 the longitudinal modes have their shift for that direction.", "The remaining notes are on the crystal's structure and ground state.", "The gap in r²SCAN+rVV10 is typically 20 to 30% too narrow, by our tests."], "values": {"has_imaginary_modes": false, "highest_frequency_cm-1": 2255, "optical_frequencies_at_gamma_cm-1": [89, 89, 94, 129, 204, 204, 373, 373, 2235], "highest_longitudinal_frequency_at_gamma_cm-1": 2244, "frequencies_at_zone_boundary_cm-1": {"L": [41, 50, 53, 99, 116, 133, 162, 187, 201, 406, 448, 2251], "M": [45, 48, 63, 88, 96, 119, 175, 190, 202, 380, 393, 2234], "A": [51, 51, 72, 73, 73, 100, 187, 206, 206, 406, 406, 2255]}, "dispersion_cm-1": {"(ζ, 0, 0)": {"ζ = 0": [0, 0, 0, 89, 94, 96, 129, 203, 244, 373, 374, 2234], "ζ = 1/8*": [17, 18, 33, 90, 93, 102, 128, 203, 240, 374, 376, 2234], "ζ = 1/4*": [32, 33, 54, 91, 93, 120, 126, 203, 228, 376, 383, 2234], "ζ = 3/8*": [42, 44, 62, 89, 95, 121, 151, 202, 209, 379, 390, 2234], "ζ = 1/2": [45, 48, 63, 88, 96, 119, 175, 190, 202, 380, 393, 2234]}, "(ζ, ζ, 0)": {"ζ = 0": [0, 0, 0, 89, 94, 96, 129, 203, 244, 373, 374, 2234], "ζ = 1/6": [35, 39, 56, 91, 102, 122, 126, 201, 224, 377, 385, 2234], "ζ = 1/4*": [47, 49, 59, 90, 117, 121, 151, 193, 208, 380, 393, 2234], "ζ = 1/3": [50, 54, 56, 91, 116, 134, 170, 174, 204, 381, 395, 2234], "ζ = 1/2": [45, 48, 63, 88, 96, 119, 175, 190, 202, 380, 393, 2234]}, "(0, 0, ζ)": {"ζ = 0": [0, 0, 0, 89, 89, 113, 186, 203, 203, 373, 373, 2244], "ζ = 1/8*": [16, 16, 24, 88, 88, 112, 186, 204, 204, 378, 378, 2245], "ζ = 1/4*": [31, 31, 46, 84, 84, 109, 186, 204, 204, 390, 390, 2249], "ζ = 3/8*": [44, 44, 64, 77, 77, 104, 186, 205, 205, 401, 401, 2253], "ζ = 1/2": [51, 51, 72, 73, 73, 100, 187, 206, 206, 406, 406, 2255]}}, "density_of_states": {"bin_width_cm-1": 200, "percent_of_modes": [63, 20, 9, 0, 0, 0, 0, 0, 0, 0, 0, 8]}, "mean_frequency_cm-1": 339, "mean_frequency_by_element_cm-1": {"Cs": 54, "Na": 145, "P": 166, "H": 993}, "debye_temperature_of_the_mean_frequency_K": 651, "widest_gap_cm-1": 1786, "branch_groups": [{"branches": 9, "range_cm-1": [0, 244], "kinetic_energy_percent": {"Cs": 33, "Na": 33, "P": 33}}, {"branches": 2, "range_cm-1": [373, 448], "kinetic_energy_percent": {"H": 99}}, {"branches": 1, "range_cm-1": [2234, 2255], "kinetic_energy_percent": {"H": 97}}], "zero_point_energy_meV_per_atom": 63.1, "vibrational_free_energy_meV_per_atom": {"50 K": 62, "100 K": 56, "200 K": 34, "298 K": 2, "600 K": -134, "1000 K": -371}, "vibrational_entropy_J_per_K_mol_atoms": {"50 K": 6.4, "100 K": 14.9, "200 K": 27.0, "298 K": 35.2, "600 K": 50.6, "1000 K": 62.4}, "isochoric_heat_capacity_J_per_K_mol_atoms": {"50 K": 9.3, "100 K": 15.1, "200 K": 19.6, "298 K": 21.2, "600 K": 22.7, "1000 K": 23.6}, "isochoric_specific_heat_at_298_K_J_per_g_K": 0.451, "mean_on_site_force_constant_N_per_m": {"Cs": 27, "Na": 32, "P": 135, "H": 103}, "rms_displacement_along_one_axis_at_298_K_Å": {"Cs": 0.162, "Na": 0.166, "P": 0.147, "H": 0.244}, "rms_displacement_along_one_axis_at_0_K_Å": {"Cs": 0.052, "Na": 0.077, "P": 0.067, "H": 0.182}, "rms_displacement_by_axis_at_298_K_Å": {"Cs": {"c": 0.166, "perpendicular to c": 0.161}, "Na": {"c": 0.189, "perpendicular to c": 0.153}, "P": {"c": 0.174, "perpendicular to c": 0.132}, "H": {"c": 0.192, "perpendicular to c": 0.266}}}, "structure": {"cell": {"a": 5.08, "c": 4.791}, "sites": [["Cs", "1a", 0, 0, 0], ["Na", "1b", "1/3", "2/3", 0.4931], ["P", "1c", "2/3", "1/3", 0.4958], ["H", "1c", "2/3", "1/3", 0.7965]], "relaxed_in": "r²SCAN+rVV10", "starting_structure": "a guess, made by putting other elements into another crystal's structure, and relaxing or resizing it with learned potentials"}, "ground_state": {"method": "r²SCAN+rVV10", "program": "dft", "energy_above_hull_meV_per_atom": 0, "magnetic_order": "none"}, "notes_on_the_results": {"notes": ["The zone's boundary is listed only where a wave doubles the cell. The softest mode there has 84% of its kinetic energy on Cs, and moves the atoms mostly perpendicular to c. Cs moves furthest."]}, "run_times": {"this_property": ["r²SCAN+rVV10 single point, 29 runs: from 9 s (4 atoms, 216 k-points) to 28 s (8 atoms, 108 k-points) on 4 vCPUs, summing to 8.6 min.", "r²SCAN+rVV10 single point, 82 runs: from 6 s to 28 s (both of those: 12 atoms, 72 k-points) on 16 vCPUs, summing to 17 min.", "r²SCAN DFPT permittivity and Born charges with their ground state (4 atoms, 144 k-points, further k-points of its own for the field's response): 31 s on 4 vCPUs (Intel Xeon).", "phonopy, phonon spectrum and thermal properties from given force constants (4 atoms): 2 s on 4 vCPUs (Intel Xeon).", "phonopy, phonon density of states from given force constants (4 atoms): 2 s on 4 vCPUs (AMD EPYC).", "phonopy, phonon dispersion from given force constants (4 atoms): 2 s on 4 vCPUs (AMD EPYC).", "Together these used 5.1 vCPU-hours."]}}